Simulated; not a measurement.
{"material": "R-3m PdCoO₂(0001) on R-3 NiTiO₃(0001)", "family": "metals on semiconductors and insulators", "design": {"substrate": "NiTiO3", "film": "PdCoO2", "fit": 1}, "method": "One abrupt interface between two stoichiometric slabs in vacuum, at 0 K, with the film strained to the substrate. Indices are on the axes of each space group's standard setting. Each crystal was relaxed beforehand in r²SCAN+rVV10 in VASP. The learned potential PET-MAD ranked its faces and endings, and with D3 chose the arrangement, and but for magnetic metals and some other magnets set the film's thinning and inner displacements and each slab's far face, which DFT holds as they are. r²SCAN+rVV10 in our DFT code (PAW, 480 eV, dipole correction) relaxed up to 6 Å on each side of the interface, and the same atoms of each slab alone, for up to three pairs of endings. The values are those of the pair with the highest work of separation less the cost of its two cuts, which is the potential's less what the bare slabs gain in DFT. PdCoO₂, which isn't taken to be a magnet, has no spin as a bare slab in those relaxations. Where that lowers it, the joined cell is also started from the lowest slab's spins, in both directions. Each cell's lowest state counts, and those single points give the energies and the levels. Band edges are those of the unstrained bulk crystals in HSE06, plus any spin–orbit shift, lined up by the atoms' potentials in each slab's middle, and followed to the interface along any field there.", "check_against_measurements": {"summary": "The barriers were compared with published measurements on 249 pairs, whatever face was measured and with a pair's two barriers related by its measured gap, and were 0.45 eV off for electrons and 0.53 for holes (root mean square), with the largest misses on wide gaps. Their differences between two substrates under one metal beat predicting none, though for electrons only narrowly without the gaps of over 5 eV, but those between two metals on one substrate didn't: they were 0.44 eV off against 0.38, though 70% of those measured at 0.2 eV or more had the right sign. The works were compared with those of 62 pairs, mostly from liquid drops on ceramics or glass and then raised by 28% (the median by which the solid metals' calculated surface energies exceed their liquids' measured surface tensions), and were 0.76 J/m² too high on average, most of all on nitrides, SiC and diamond, and their differences were worse than predicting none (1.04 against 0.54 J/m²). The dipole is unchecked. Where two metals' barriers were calculated to differ by 0.65 eV or more, the measured difference was typically a third of that, so a ranking of metals is the calculation's, and may not hold in real contacts. The 25 electron barriers that were calculated at 0.6 eV or less, with 1.5 eV or more for holes, were 0.5 eV too low on average. About a fifth of the library was added after this comparison: most of its magnets, ordered alloys and semimetals, every crystal of over 24 atoms, and those with Pr, Nd or a noble gas. Eleven electron barriers with those metals, seven of them Cr's, were then 0.77 eV off, or 0.43 without Cr on BN, which was 2.2 eV too low. Three more were stopped unfinished.", "properties": {"electron barrier": {"bar": "missed, with an error in a change of substrate of 0.63 eV, against a bar of 0.40 and 1.31 for predicting no change", "least_change_taken_as_resolved": "0.65 eV"}, "hole barrier": {"bar": "missed, with an error in a change of substrate of 0.80 eV, against a bar of 0.40 and 1.71 for predicting no change", "least_change_taken_as_resolved": "0.8 eV"}}, "failed": {"a barrier's change between two metals on one substrate": "an error of 0.44 eV, against a bar of 0.40 and 0.38 for predicting no change", "work of separation": "an error in a change of 1.04 J/m², against a bar of 0.45 and 0.54 for predicting no change"}}, "known_limit": "Against measurements of liquid metals on crystals with a gap, this method's works of separation did worse than predicting no change. They are those of ideal, clean faces, and can be many times the measured ones, above all on diamond, SiC and nitrides. Our DFT code often warns that a k-mesh, which is shifted off Γ, lacks the crystal's symmetry. For 107 bulk crystals with that warning, the HSE06 gaps were within 0.1 eV of VASP's. Its effect on the slabs is untested.", "warnings": ["HSE06 can miss a magnet's gap by over 1 eV. It makes those of iron(III)'s and chromium(III)'s oxides too wide, and those of manganese(II)'s compounds too narrow.", "Nothing tests how far the two crystals would react in time, or whether this interface could be grown. Other faces, endings or oxygen contents can give very different values."], "caution": "Some of these results are doubtful; see the notes after them.", "substrate": {"formula": "NiTiO3", "space_group": "R-3", "lattice_lengths_A": [5.018, 5.018, 13.658], "face": "(0001)", "cells_in_the_ending": 1, "outer_planes_before_relaxing": "Ni, O₃ at 0.9 Å, Ti at 1.7 Å, Ti at 2.4 Å", "on_the_relaxed_bare_face": "each element's outermost atom lies at a depth of 0.0 Å for Ni, 0.5 Å for O and 1.3 Å for Ti", "hse06_gap_eV": 4.24, "r2scan_rvv10_gap_without_spin_orbit_coupling_eV": 2.42, "spin_orbit_coupling_included": false, "bare_ionisation_energy_eV": 6.53, "bare_electron_affinity_eV": 2.29}, "film": {"formula": "PdCoO2", "space_group": "R-3m", "lattice_lengths_A": [2.817, 2.817, 17.74], "face": "(0001)", "cells_in_the_ending": 1, "outer_planes_before_relaxing": "Pd, O at 2.0 Å, Co at 3.0 Å", "on_the_relaxed_bare_face": "each element's outermost atom lies at a depth of 0.0 Å for Pd, 2.0 Å for O and 2.9 Å for Co", "note": "The lattice lengths are the unstrained crystal's, and the bare levels the strained film's.", "bare_work_function_eV": null}, "fit": "3 cells of PdCoO₂(0001) on 1 of NiTiO₃(0001), with [10-10] along [2-1-10], in 21.8 Å² and 64 atoms; the film is strained by +2.9% and +2.9% in the plane and −0.9% along its normal", "values": {"electron_barrier_eV": 1.18, "hole_barrier_eV": 3.05, "work_of_separation_J_per_m2": 2.48, "shortest_distance_across_A": 2.19, "interface_dipole_eV": null}, "standard_errors": {}, "definitions": {"electron_barrier_eV": "The substrate's conduction edge less the Fermi level.", "hole_barrier_eV": "The Fermi level less the substrate's valence edge.", "work_of_separation_J_per_m2": "The energy to part the interface into two relaxed slabs, with the film still strained.", "shortest_distance_across_A": "The shortest distance between an atom of the substrate and one of the film.", "interface_dipole_eV": "How far joining raises the film's levels against the substrate's, from where a common vacuum level puts them."}, "search": ["the learned potential PET-MAD, with D3's dispersion, relaxed 32 placings of 2 pairs of endings, and has a work of separation of 2.29 J/m² for this one", "NiTiO₃ ends, before relaxing and in one cell of its face, in Ni, O₃ at 0.9 Å, Ti at 1.7 Å, Ti at 2.4 Å", "PdCoO₂ ends, before relaxing and in one cell of its face, in Pd, O at 2.0 Å, Co at 3.0 Å", "the potential has no spin, and was given Mg in place of Ni"], "other_endings": [], "bonding": "shortest distance across 2.19 Å (Pd–O, the film's atom first); contacts within 1.17 times their covalent radii and 0.7 Å of both atoms' shortest: Pd–O 13.8 per nm² at 2.19 Å, Pd–Ni 13.8 per nm² at 2.46 Å", "magnetism": ["bulk NiTiO₃ is antiferromagnetic, with 1.6 µB on Ni, which came lowest from 8 collinear starts in VASP's r²SCAN before it was relaxed, by 3 meV for each magnetic atom; longer and non-collinear orders weren't tried, and the real crystal's may differ", "in our DFT code, by Hirshfeld's partition and not in VASP's spheres, its magnetic atoms nearest the interface have 1.4 µB on Ni, against 1.6 µB on Ni at the bare face; inside the slab they have 1.6 µB on Ni", "NiTiO₃'s cells are counted as magnetic ones, and its slab's moments needn't cancel", "in their lowest states, the joined cell has 0.1 µB, and its parts 3.5"], "moments_of_the_structures_atoms_bohr_magnetons": [1.64, 0.08, 0.08, 0.08, 0.02, -0.05, -0.08, -0.08, -0.08, -1.65, -1.65, -0.07, -0.07, -0.07, -0.06, 0.06, 0.08, 0.08, 0.08, 1.64, 1.63, 0.07, 0.07, 0.07, 0.07, -0.06, -0.08, -0.08, -0.08, -1.64, -1.63, -0.07, -0.07, -0.07, -0.04, 0.06, 0.06, 0.06, 0.06, 1.45, -0.14, -0.28, -0.01, -0.01, -0.01, 0.07, 0.04, 0.47, -0.14, -0.28, -0.01, -0.01, -0.0, 0.07, 0.04, 0.47, -0.14, -0.28, -0.01, -0.01, -0.0, 0.07, 0.04, 0.47], "structure": {"cell_A": [[5.018, 0.0, 0.0], [2.509, 4.346, 0.0], [0.0, 0.0, 43.2]], "symbols": "Ni O O O Ti Ti O O O Ni Ni O O O Ti Ti O O O Ni Ni O O O Ti Ti O O O Ni Ni O O O Ti Ti O O O Ni O Co O Pd O Co O Pd O Co O Pd O Co O Pd O Co O Pd O Co O Pd", "substrate_atoms": 40, "positions_from_the_learned_potential_A": [[2.51, 1.45, 7.52], [6.64, 3.08, 7.88], [4.36, 1.4, 7.88], [4.05, 4.21, 7.88], [5.02, 2.9, 8.71], [7.53, 4.35, 9.22], [5.86, 4.21, 10.09], [5.74, 1.51, 10.08], [3.46, 2.97, 10.09], [2.51, 1.45, 11.05], [5.02, 2.9, 11.57], [1.69, 0.14, 12.51], [1.79, 2.81, 12.51], [4.05, 1.39, 12.51], [2.51, 4.35, 13.31], [2.51, 1.45, 13.93], [0.82, 1.31, 14.72], [3.23, 2.98, 14.72], [3.48, 0.06, 14.72], [5.02, 2.9, 15.67], [5.02, 0.0, 16.12], [4.2, 1.59, 17.07], [4.3, 4.26, 17.07], [6.56, 2.84, 17.07], [2.51, 1.45, 17.86], [5.02, 2.9, 18.48], [3.33, 2.76, 19.27], [3.23, 0.09, 19.27], [0.97, 1.51, 19.27], [5.02, 0.0, 20.15], [2.51, 1.45, 20.7], [6.7, 3.02, 21.71], [4.29, 1.38, 21.71], [4.07, 4.29, 21.71], [5.02, 2.9, 22.57], [2.51, 4.34, 23.02], [5.9, 4.13, 23.91], [5.65, 1.51, 23.91], [3.5, 3.04, 23.91], [2.51, 1.45, 24.26], [4.18, 4.34, 35.68], [3.35, 2.89, 34.84], [2.51, 1.44, 33.89], [2.51, 1.44, 31.92], [2.51, 1.44, 29.92], [4.18, 4.34, 28.99], [3.35, 2.89, 28.08], [3.42, 2.99, 26.08], [4.18, 1.44, 35.68], [5.86, 4.34, 34.84], [5.02, 2.89, 33.89], [5.02, 2.89, 31.92], [5.02, 2.89, 29.92], [4.18, 1.44, 28.99], [5.86, 4.34, 28.08], [5.91, 4.23, 26.08], [1.68, 2.89, 35.68], [0.84, 1.44, 34.84], [2.51, 4.34, 33.89], [2.51, 4.34, 31.92], [2.51, 4.34, 29.92], [1.67, 2.89, 28.99], [5.85, 1.44, 28.08], [5.73, 1.45, 26.08]], "relaxed_positions_A": [[2.51, 1.45, 7.52], [6.64, 3.08, 7.88], [4.36, 1.4, 7.88], [4.05, 4.21, 7.88], [5.02, 2.9, 8.71], [7.53, 4.35, 9.22], [5.86, 4.21, 10.09], [5.74, 1.51, 10.08], [3.46, 2.97, 10.09], [2.51, 1.45, 11.05], [5.02, 2.9, 11.57], [1.69, 0.14, 12.51], [1.79, 2.81, 12.51], [4.05, 1.39, 12.51], [2.51, 4.35, 13.31], [2.51, 1.45, 13.93], [0.82, 1.31, 14.72], [3.23, 2.98, 14.72], [3.48, 0.06, 14.72], [5.02, 2.9, 15.67], [5.02, 0.0, 16.12], [4.2, 1.59, 17.07], [4.3, 4.26, 17.07], [6.56, 2.84, 17.07], [2.51, 1.45, 17.86], [5.02, 2.9, 18.48], [3.33, 2.76, 19.27], [3.23, 0.09, 19.27], [0.97, 1.51, 19.27], [5.02, -0.0, 20.22], [2.51, 1.45, 20.67], [6.7, 3.03, 21.65], [4.29, 1.38, 21.65], [4.07, 4.28, 21.65], [5.02, 2.9, 22.51], [2.51, 4.34, 22.99], [5.88, 4.17, 23.86], [5.69, 1.51, 23.86], [3.49, 3.0, 23.86], [2.51, 1.45, 24.42], [4.18, 4.34, 35.66], [3.35, 2.89, 34.83], [2.51, 1.44, 33.88], [2.51, 1.44, 31.91], [2.51, 1.44, 29.92], [4.18, 4.34, 29.0], [3.35, 2.89, 28.06], [3.44, 3.03, 26.05], [4.18, 1.44, 35.66], [5.86, 4.34, 34.83], [5.02, 2.89, 33.88], [5.02, 2.89, 31.91], [5.02, 2.89, 29.92], [4.18, 1.44, 29.0], [5.86, 4.33, 28.06], [5.93, 4.19, 26.05], [1.67, 2.89, 35.66], [0.84, 1.44, 34.83], [2.51, 4.34, 33.88], [2.51, 4.34, 31.91], [2.51, 4.34, 29.92], [1.67, 2.89, 29.0], [5.85, 1.44, 28.06], [5.68, 1.45, 26.05]], "largest_force_eV_per_A": 0.047}, "spins_of_the_non_magnet": ["from the spins that it had in the joined cell, PdCoO₂'s bare slab keeps up to 0.6 µB on Pd, by Hirshfeld's partition, and 3.5 µB in all, and lies 0.39 J/m² below its state with no spin", "from that slab's spins, the joined cell gains next to nothing"], "notes_on_the_results": {"warnings": ["The slab of NiTiO₃ carries a field, by which its levels are put 0.27 eV lower at the interface than in its middle. The values are less sure for that.", "The atoms weren't relaxed again with those spins, and only a few collinear starts were tried. r²SCAN often favours magnetism too much, and the real crystal may have none.", "These values can't be compared with those of a calculation that gives PdCoO₂ no spin.", "The comparison with measurements was made on an earlier build than these single points, and wasn't repeated on theirs.", "DFT also relaxed another pair of endings, which ranked 1.20 J/m² behind before those spins were tried. That is more than the spins are likely to make up, so it wasn't run with them, and its values aren't given."], "why_null": "Values of bare_work_function_eV and interface_dipole_eV that aren't known to be sound are left out."}, "run_times": ["structure search with the learned potential PET-MAD and D3 (64 atoms): 120 s on 16 vCPUs (AMD EPYC).", "r²SCAN+rVV10 potentials and edges of a bulk crystal in our DFT code (20 atoms): 50 s on 16 vCPUs (Intel Xeon).", "HSE06 band edges of a bulk crystal in our DFT code (20 atoms): 26 s on 60 vCPUs (Intel Xeon).", "r²SCAN+rVV10 relaxation of a slab in our DFT code, 5 runs (24 to 64 atoms): 32 to 1,825 s each on 16 vCPUs (AMD EPYC, Intel Xeon).", "r²SCAN+rVV10 single point of a slab in our DFT code, 5 runs (24 to 64 atoms): 36 to 463 s each on 16 vCPUs (AMD EPYC, Intel Xeon).", "r²SCAN+rVV10 single point of a slab in our DFT code (24 atoms): 62 s on 8 vCPUs (AMD EPYC).", "r²SCAN+rVV10 single point of a slab, with spin, in our DFT code, 2 runs (24 atoms): 140 to 600 s each on 8 vCPUs (AMD EPYC, Intel Xeon).", "r²SCAN+rVV10 single point of a slab, with spin, in our DFT code, 4 runs (40 to 64 atoms): 94 to 808 s each on 16 vCPUs (AMD EPYC).", "potentials and band edges of a bulk crystal in our DFT code, in r²SCAN+rVV10 (20 atoms): 16 s on 16 vCPUs (AMD EPYC).", "HSE06 band edges of NiTiO₃, at listed points and over the zone, in our DFT code (20 atoms): 36 s on 16 vCPUs (AMD EPYC)."]}